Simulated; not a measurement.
{"material": "I-42d CuAlS₂(110) on R-3c CaCO₃(21-34)", "family": "junctions of semiconductors and insulators", "design": {"substrate": "CaCO3", "film": "CuAlS2", "fit": 1}, "method": "One abrupt interface between two stoichiometric slabs in vacuum, at 0 K, with the film strained to the substrate. Indices are on the axes of each space group's standard setting. Each crystal was relaxed beforehand in r²SCAN+rVV10 in VASP. The learned potential PET-MAD ranked its faces and endings, and with D3 chose the arrangement, and but for magnetic metals and some other magnets set the film's thinning and inner displacements and each slab's far face, which DFT holds as they are. r²SCAN+rVV10 in our DFT code (PAW, 480 eV, dipole correction) relaxed up to 6 Å on each side of the interface, and the same atoms of each slab alone, for up to three pairs of endings. The values are those of the pair with the highest work of separation less the cost of its two cuts, which is the potential's less what the bare slabs gain in DFT. Band edges are those of the unstrained bulk crystals in HSE06, plus any spin–orbit shift from r²SCAN in VASP, lined up by the atoms' potentials in each slab's middle, and followed to the interface along any field there.", "check_against_measurements": {"summary": "The valence offsets were compared with published measurements on 103 pairs, whatever face was measured, and the conduction offsets on 40, many of them derived from measured gaps. They were 0.91 and 0.93 eV off (root mean square). Half of the valence offsets were within 0.38 eV, but 19 missed by over 1 eV, and the worst by 3.9 eV. Sorted afterwards, those with a face that is said to be made neutral by a partly filled plane, or with a warning of a field, did no better than predicting no change, and those with a gap of over 6 eV were about 1.2 eV off. The work and the dipole are unchecked. About a fifth of the library was added after this comparison: most of its magnets, ordered alloys and semimetals, every crystal of over 24 atoms, and those with Pr, Nd or a noble gas.", "properties": {"valence offset": {"bar": "missed, with a mean error in a change of 0.92 eV, against a bar of 0.35 and 1.76 for predicting no change", "least_change_taken_as_resolved": "0.95 eV"}, "conduction offset": {"bar": "missed, with a mean error in a change of 0.70 eV, against a bar of 0.35 and 1.42 for predicting no change", "least_change_taken_as_resolved": "0.95 eV"}}}, "known_limit": "Our DFT code often warns that a k-mesh, which is shifted off Γ, lacks the crystal's symmetry. For 107 bulk crystals with that warning, the HSE06 gaps were within 0.1 eV of VASP's. Its effect on the slabs is untested.", "warnings": ["Nothing tests how far the two crystals would react in time, or whether this interface could be grown. Other faces, endings or oxygen contents can give very different values."], "caution": "Some of these results are doubtful; see the notes after them.", "substrate": {"formula": "CaCO3", "space_group": "R-3c", "lattice_lengths_A": [5.006, 5.006, 16.782], "face": "(21-34)", "cells_in_the_ending": 1, "outer_planes_before_relaxing": "O, O at 0.4 Å, O at 0.8 Å, Ca₂C₂ at 1.2 Å", "on_the_relaxed_bare_face": "each element's outermost atom lies at a depth of 0.0 Å for O, 0.5 Å for C and 0.6 Å for Ca", "hse06_gap_eV": 7.13, "r2scan_rvv10_gap_without_spin_orbit_coupling_eV": 5.76, "spin_orbit_coupling_included": false, "bare_ionisation_energy_eV": 7.5, "bare_electron_affinity_eV": 0.37}, "film": {"formula": "CuAlS2", "space_group": "I-42d", "lattice_lengths_A": [5.277, 5.277, 10.446], "face": "(110)", "cells_in_the_ending": 1, "outer_planes_before_relaxing": "CuAlS₂, CuAlS₂ at 1.9 Å", "on_the_relaxed_bare_face": "each element's outermost atom lies at a depth of 0.0 Å for S, 0.9 Å for Cu and 0.9 Å for Al", "note": "The lattice lengths are the unstrained crystal's, and the bare levels the strained film's.", "hse06_gap_eV": 3.14, "r2scan_rvv10_gap_without_spin_orbit_coupling_eV": 2.24, "spin_orbit_coupling_included": true, "bare_ionisation_energy_eV": 6.4, "bare_electron_affinity_eV": 3.26}, "fit": "2 cells of CuAlS₂(110) on 1 of CaCO₃(21-34), with [1-11] along [01-1-1], in 79.5 Å² and 200 atoms; the film is strained by +4.0% and −1.9% in the plane and −0.5% along its normal", "values": {"valence_offset_eV": 3.09, "conduction_offset_eV": -0.9, "work_of_separation_J_per_m2": 0.86, "shortest_distance_across_A": 1.82, "interface_dipole_eV": 1.99, "alignment": "straddling (type I), with the lower conduction edge in CuAlS₂ and the higher valence edge in CuAlS₂"}, "standard_errors": {}, "definitions": {"valence_offset_eV": "The film's valence edge less the substrate's.", "conduction_offset_eV": "The film's conduction edge less the substrate's.", "work_of_separation_J_per_m2": "The energy to part the interface into two relaxed slabs, with the film still strained.", "shortest_distance_across_A": "The shortest distance between an atom of the substrate and one of the film.", "interface_dipole_eV": "How far joining raises the film's levels against the substrate's, from where a common vacuum level puts them."}, "search": ["the learned potential PET-MAD, with D3's dispersion, relaxed 32 placings, and has a work of separation of 0.91 J/m² for this one", "CaCO₃ ends, before relaxing and in one cell of its face, in O, O at 0.4 Å, O at 0.8 Å, Ca₂C₂ at 1.2 Å", "CuAlS₂ ends, before relaxing and in one cell of its face, in CuAlS₂, CuAlS₂ at 1.9 Å"], "other_endings": [], "bonding": "shortest distance across 1.82 Å (Al–O, the film's atom first); contacts within 1.17 times their covalent radii and 0.7 Å of both atoms' shortest: Al–O 2.5 per nm² at 1.82–1.83 Å, S–Ca 2.5 per nm² at 2.70–2.99 Å, Cu–Ca 1.3 per nm² at 3.06 Å", "structure": {"cell_A": [[6.297, 0.0, 0.0], [-2.316, 12.633, 0.0], [0.0, 0.0, 50.4]], "symbols": "O O O Ca Ca C C O O O O O O Ca Ca C C O O O O O O Ca Ca C C O O O O O O Ca Ca C C O O O O O O Ca Ca C C O O O O O O Ca Ca C C O O O O O O Ca Ca C C O O O O O O Ca Ca C C O O O O O O Ca Ca C C O O O O O O Ca Ca C C O O O O O O Ca Ca C C O O O O O O Ca Ca C C O O O S Cu Al S S Cu Al S S Cu Al S S Cu Al S S Cu Al S S Cu Al S S Cu Al S S Cu Al S S Cu Al S S Cu Al S S Cu Al S S Cu Al S S Cu Al S S Cu Al S S Cu Al S S Cu Al S S Cu Al S S Cu Al S S Cu Al S S Cu Al S", "substrate_atoms": 120, "positions_from_the_learned_potential_A": [[-0.43, 5.55, 7.44], [3.1, 11.66, 7.17], [5.56, 1.21, 6.73], [4.72, 3.16, 7.69], [3.46, 9.51, 7.98], [4.79, 6.09, 7.91], [5.29, 0.25, 7.48], [2.55, 2.55, 7.9], [3.79, 5.34, 8.11], [1.77, 7.77, 8.53], [4.7, 7.37, 8.22], [1.34, 9.91, 8.78], [4.81, 0.52, 8.7], [0.56, 11.99, 9.12], [1.6, 5.5, 8.93], [2.13, 2.4, 9.08], [1.16, 8.7, 9.17], [-1.48, 10.79, 9.4], [1.65, 1.25, 9.47], [5.45, 3.27, 9.85], [2.13, 3.39, 9.91], [-0.32, 5.36, 10.34], [0.52, 8.44, 10.26], [4.8, 7.34, 10.62], [5.95, 1.09, 10.62], [4.21, 10.6, 10.5], [5.4, 4.26, 10.66], [2.72, 6.34, 10.97], [3.64, 9.44, 10.66], [1.01, 11.52, 11.35], [4.13, 11.48, 11.43], [3.88, 1.05, 11.72], [4.87, 4.13, 11.82], [2.8, 3.11, 12.11], [1.66, 9.39, 12.11], [2.23, 6.23, 12.14], [1.06, 12.56, 12.13], [0.77, 2.0, 12.48], [1.73, 5.12, 12.53], [-0.9, 7.2, 12.88], [2.24, 7.26, 12.92], [-0.39, 9.34, 13.27], [0.57, 12.46, 13.32], [-1.48, 11.38, 13.66], [-0.33, 5.06, 13.66], [0.25, 1.9, 13.66], [-0.9, 8.22, 13.66], [2.76, 10.3, 14.01], [6.04, 0.79, 14.06], [3.4, 2.86, 14.4], [0.25, 2.93, 14.45], [3.91, 5.01, 14.8], [-1.42, 8.13, 14.84], [2.82, 7.05, 15.19], [3.98, 0.73, 15.19], [2.24, 10.2, 15.19], [3.4, 3.89, 15.19], [0.77, 5.97, 15.54], [1.73, 9.09, 15.58], [-0.9, 11.17, 15.93], [2.24, 11.23, 15.98], [1.92, 0.67, 16.32], [2.89, 3.79, 16.37], [0.83, 2.71, 16.72], [-0.33, 9.03, 16.72], [0.25, 5.87, 16.72], [-0.9, 12.19, 16.72], [5.07, 1.63, 17.06], [-0.26, 4.75, 17.11], [3.4, 6.83, 17.46], [0.25, 6.9, 17.5], [3.91, 8.97, 17.85], [-1.42, 12.09, 17.9], [2.82, 11.01, 18.24], [3.98, 4.7, 18.24], [4.56, 1.54, 18.24], [3.4, 7.86, 18.24], [0.77, 9.93, 18.59], [4.05, 0.42, 18.64], [1.41, 2.5, 18.98], [4.56, 2.56, 19.03], [1.92, 4.64, 19.38], [2.9, 7.77, 19.42], [0.83, 6.62, 19.74], [2.01, 0.37, 19.73], [0.23, 9.8, 19.74], [1.42, 3.52, 19.77], [5.03, 5.56, 20.22], [-0.22, 8.66, 20.13], [3.14, 10.79, 20.76], [0.13, 10.81, 20.53], [6.24, 0.26, 20.79], [0.92, 3.43, 20.95], [5.15, 2.35, 21.24], [4.05, 8.63, 21.27], [4.54, 5.48, 21.4], [3.35, 11.92, 21.38], [3.13, 1.32, 21.57], [3.98, 4.39, 21.79], [1.63, 6.4, 21.87], [4.61, 6.51, 22.19], [2.14, 8.44, 22.64], [2.91, 12.05, 22.57], [1.13, 10.52, 22.57], [1.91, 4.24, 22.95], [2.48, 1.04, 22.64], [1.8, 7.21, 22.86], [-0.98, 9.17, 23.21], [-0.1, 12.44, 22.93], [5.42, 2.32, 23.58], [2.0, 1.94, 23.4], [-0.31, 4.45, 23.91], [1.62, 6.76, 24.04], [-0.66, 6.83, 24.25], [0.4, 0.38, 24.26], [-1.21, 9.75, 24.35], [5.23, 3.45, 24.12], [-0.52, 9.2, 25.35], [-1.95, 10.72, 24.52], [4.18, 3.58, 24.92], [1.19, 6.16, 43.67], [3.76, 0.92, 42.8], [1.53, 4.23, 42.78], [3.39, 3.11, 43.31], [0.23, 2.93, 41.52], [0.09, 0.38, 41.67], [4.46, 3.83, 41.48], [4.34, 6.12, 41.45], [3.4, 2.99, 39.64], [1.26, 3.88, 39.7], [3.39, 0.7, 39.65], [1.19, 6.2, 39.6], [4.36, 6.2, 37.81], [4.4, 3.88, 37.77], [0.27, 0.7, 37.76], [0.24, 3.0, 37.76], [1.24, 6.15, 35.94], [3.4, 0.73, 35.93], [1.26, 3.86, 35.93], [3.37, 3.04, 35.89], [0.22, 3.04, 34.1], [0.26, 0.72, 34.06], [4.41, 3.86, 34.05], [4.39, 6.15, 34.05], [3.39, 3.0, 32.23], [1.25, 3.88, 32.22], [3.42, 0.7, 32.22], [1.22, 6.2, 32.18], [4.36, 6.18, 30.41], [4.41, 3.84, 30.31], [0.26, 0.7, 30.32], [0.27, 2.99, 30.35], [1.2, 6.13, 28.55], [3.25, 0.64, 28.3], [1.34, 3.83, 28.51], [3.44, 3.01, 28.38], [0.34, 3.01, 26.7], [0.71, 0.83, 27.29], [4.56, 3.98, 26.63], [4.45, 6.19, 26.61], [3.18, 12.47, 43.67], [-0.55, 7.24, 42.8], [3.52, 10.55, 42.78], [-0.92, 9.43, 43.31], [2.22, 9.25, 41.52], [2.08, 6.7, 41.67], [0.16, 10.14, 41.48], [0.03, 12.44, 41.45], [-0.91, 9.31, 39.64], [3.25, 10.2, 39.7], [-0.91, 7.02, 39.65], [3.18, 12.51, 39.6], [0.06, 12.52, 37.81], [0.1, 10.2, 37.77], [2.26, 7.02, 37.76], [2.23, 9.31, 37.76], [3.23, 12.47, 35.94], [-0.9, 7.04, 35.93], [3.25, 10.18, 35.93], [-0.94, 9.36, 35.89], [2.21, 9.36, 34.1], [2.25, 7.04, 34.06], [0.1, 10.18, 34.05], [0.08, 12.47, 34.05], [-0.92, 9.31, 32.23], [3.24, 10.2, 32.22], [-0.89, 7.02, 32.22], [3.21, 12.52, 32.18], [0.07, 12.55, 30.36], [0.12, 10.25, 30.39], [2.26, 7.01, 30.33], [2.23, 9.3, 30.36], [3.14, 12.45, 28.55], [-0.96, 7.05, 28.51], [3.24, 10.15, 28.5], [-0.94, 9.37, 28.57], [2.24, 9.4, 26.66], [2.56, 7.25, 27.16], [0.11, 10.17, 26.75], [0.11, 12.37, 26.37]], "relaxed_positions_A": [[-0.43, 5.55, 7.44], [3.1, 11.66, 7.17], [5.56, 1.21, 6.73], [4.72, 3.16, 7.69], [3.46, 9.51, 7.98], [4.79, 6.09, 7.91], [5.29, 0.25, 7.48], [2.55, 2.55, 7.9], [3.79, 5.34, 8.11], [1.77, 7.77, 8.53], [4.7, 7.37, 8.22], [1.34, 9.91, 8.78], [4.81, 0.52, 8.7], [0.56, 11.99, 9.12], [1.6, 5.5, 8.93], [2.13, 2.4, 9.08], [1.16, 8.7, 9.17], [-1.48, 10.79, 9.4], [1.65, 1.25, 9.47], [5.45, 3.27, 9.85], [2.13, 3.39, 9.91], [-0.32, 5.36, 10.34], [0.52, 8.44, 10.26], [4.8, 7.34, 10.62], [5.95, 1.09, 10.62], [4.21, 10.6, 10.5], [5.4, 4.26, 10.66], [2.72, 6.34, 10.97], [3.64, 9.44, 10.66], [1.01, 11.52, 11.35], [4.13, 11.48, 11.43], [3.88, 1.05, 11.72], [4.87, 4.13, 11.82], [2.8, 3.11, 12.11], [1.66, 9.39, 12.11], [2.23, 6.23, 12.14], [1.06, 12.56, 12.13], [0.77, 2.0, 12.48], [1.73, 5.12, 12.53], [-0.9, 7.2, 12.88], [2.24, 7.26, 12.92], [-0.39, 9.34, 13.27], [0.57, 12.46, 13.32], [-1.48, 11.38, 13.66], [-0.33, 5.06, 13.66], [0.25, 1.9, 13.66], [-0.9, 8.22, 13.66], [2.76, 10.3, 14.01], [6.04, 0.79, 14.06], [3.4, 2.86, 14.4], [0.25, 2.93, 14.45], [3.91, 5.01, 14.8], [-1.42, 8.13, 14.84], [2.82, 7.05, 15.19], [3.98, 0.73, 15.19], [2.24, 10.2, 15.19], [3.4, 3.89, 15.19], [0.77, 5.97, 15.54], [1.73, 9.09, 15.58], [-0.9, 11.17, 15.93], [2.24, 11.23, 15.98], [1.92, 0.67, 16.32], [2.89, 3.79, 16.37], [0.83, 2.71, 16.72], [-0.33, 9.03, 16.72], [0.25, 5.87, 16.72], [-0.9, 12.19, 16.72], [5.07, 1.63, 17.06], [-0.26, 4.75, 17.11], [3.4, 6.83, 17.46], [0.25, 6.9, 17.5], [3.91, 8.97, 17.85], [-1.42, 12.09, 17.9], [2.82, 11.01, 18.24], [3.98, 4.7, 18.24], [4.56, 1.54, 18.24], [3.4, 7.86, 18.24], [0.77, 9.93, 18.59], [4.05, 0.42, 18.64], [1.41, 2.5, 18.98], [4.56, 2.56, 19.03], [1.92, 4.64, 19.38], [2.89, 7.77, 19.41], [0.82, 6.61, 19.75], [2.0, 0.37, 19.76], [0.21, 9.79, 19.73], [1.42, 3.52, 19.78], [5.03, 5.57, 20.19], [-0.25, 8.64, 20.09], [3.1, 10.8, 20.74], [0.1, 10.79, 20.53], [6.21, 0.26, 20.73], [0.91, 3.43, 20.96], [5.14, 2.36, 21.26], [4.03, 8.65, 21.27], [4.53, 5.49, 21.38], [3.3, 11.94, 21.34], [3.1, 1.37, 21.55], [3.96, 4.4, 21.77], [1.65, 6.39, 21.85], [4.61, 6.52, 22.15], [2.11, 8.45, 22.61], [2.85, 12.11, 22.52], [1.1, 10.54, 22.61], [1.92, 4.27, 23.0], [2.43, 1.07, 22.61], [1.8, 7.21, 22.83], [-0.97, 9.12, 23.18], [-0.18, 12.46, 22.85], [5.4, 2.33, 23.56], [1.96, 1.96, 23.39], [-0.33, 4.46, 23.85], [1.62, 6.75, 24.01], [-0.66, 6.84, 24.25], [0.36, 0.39, 24.29], [-1.22, 9.75, 24.3], [5.21, 3.47, 24.09], [-0.56, 9.24, 25.32], [-1.98, 10.72, 24.4], [4.17, 3.61, 24.89], [1.19, 6.17, 43.67], [3.76, 0.93, 42.8], [1.53, 4.24, 42.77], [3.39, 3.12, 43.3], [0.22, 2.94, 41.52], [0.08, 0.39, 41.67], [4.46, 3.84, 41.47], [4.33, 6.13, 41.44], [3.39, 3.0, 39.63], [1.25, 3.89, 39.69], [3.39, 0.71, 39.65], [1.19, 6.21, 39.6], [4.36, 6.21, 37.81], [4.4, 3.89, 37.77], [0.26, 0.71, 37.76], [0.24, 3.01, 37.76], [1.23, 6.16, 35.94], [3.4, 0.74, 35.92], [1.26, 3.87, 35.93], [3.36, 3.05, 35.89], [0.22, 3.05, 34.09], [0.25, 0.73, 34.06], [4.41, 3.87, 34.05], [4.38, 6.16, 34.04], [3.39, 3.01, 32.23], [1.25, 3.89, 32.21], [3.41, 0.71, 32.22], [1.21, 6.21, 32.18], [4.35, 6.19, 30.39], [4.4, 3.86, 30.31], [0.25, 0.71, 30.34], [0.26, 3.0, 30.33], [1.2, 6.14, 28.53], [3.27, 0.67, 28.29], [1.33, 3.84, 28.5], [3.43, 3.03, 28.36], [0.34, 3.01, 26.66], [0.77, 0.82, 27.29], [4.56, 3.98, 26.63], [4.46, 6.2, 26.6], [3.18, 12.48, 43.67], [-0.55, 7.25, 42.8], [3.52, 10.56, 42.77], [-0.92, 9.44, 43.3], [2.21, 9.26, 41.52], [2.07, 6.71, 41.67], [0.15, 10.16, 41.47], [0.03, 12.45, 41.44], [-0.92, 9.32, 39.63], [3.24, 10.21, 39.69], [-0.92, 7.03, 39.65], [3.18, 12.52, 39.6], [0.05, 12.53, 37.81], [0.09, 10.21, 37.77], [2.25, 7.03, 37.76], [2.23, 9.32, 37.76], [3.22, 12.48, 35.94], [-0.91, 7.05, 35.92], [3.25, 10.19, 35.93], [-0.94, 9.37, 35.89], [2.21, 9.37, 34.09], [2.24, 7.05, 34.06], [0.1, 10.19, 34.05], [0.08, 12.48, 34.04], [-0.92, 9.32, 32.23], [3.24, 10.21, 32.21], [-0.89, 7.03, 32.22], [3.2, 12.53, 32.18], [0.06, 12.57, 30.34], [0.11, 10.27, 30.39], [2.25, 7.02, 30.34], [2.23, 9.31, 30.34], [3.16, 12.47, 28.53], [-0.97, 7.07, 28.51], [3.23, 10.16, 28.5], [-0.94, 9.39, 28.55], [2.25, 9.4, 26.63], [2.56, 7.23, 27.13], [0.12, 10.18, 26.74], [0.15, 12.38, 26.32]], "largest_force_eV_per_A": 0.246}, "notes_on_the_results": {"warnings": ["The joined cell has rearranged, moving an atom of O in CaCO₃ by 2.0 Å, and another search could end elsewhere.", "Alone, the slab of CaCO₃ has rearranged, moving an atom of O by 2.1 Å. Its bare levels are that slab's, and the work is measured against it."]}, "run_times": ["structure search with the learned potential PET-MAD and D3 (200 atoms): 1,090 s on 16 vCPUs (AMD EPYC).", "r²SCAN+rVV10 potentials and edges of a bulk crystal in our DFT code, 2 runs (8 to 10 atoms): 6 to 12 s each on 16 vCPUs (AMD EPYC, Intel Xeon).", "HSE06 band edges of a bulk crystal in our DFT code, 2 runs (8 to 10 atoms): 6 to 15 s each on 16 vCPUs (AMD EPYC).", "r²SCAN+rVV10 relaxation of a slab in our DFT code, 3 runs (80 to 200 atoms): 81 to 1,347 s each on 16 vCPUs (AMD EPYC, Intel Xeon).", "r²SCAN+rVV10 single point of a slab in our DFT code, 3 runs (80 to 200 atoms): 58 to 399 s each on 16 vCPUs (AMD EPYC, Intel Xeon)."]}